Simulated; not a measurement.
{"property": "cleavage", "host": "GaAs", "host_structure": "zinc-blende", "plane": "(1 1 0)", "series": ["The cleavage of zinc-blende GaAs", "The cleavage of zinc-blende crystals on (1 1 0)"], "definition": "The work of separation is the energy to part the crystal at a cut, per unit area, and so is the sum of the two new faces' energies. The rigid one moves the two sides apart with no atom relaxed, and the traction is its slope with the opening. The cut is the one with the lowest relaxed work that was found in the plane's own cell, and the lowest work also counts any wider cell that was searched. Griffith's toughness is the stress intensity at which a sharp mode-I crack on this plane releases the lowest work, by anisotropic elasticity in plane strain. It is given as a range over the directions of the crack's front. It leaves out lattice trapping and plastic flow, so a ductile metal's real toughness is far higher. The z axis is the plane's normal, so a slab's upper face is (1 1 0).", "method": "r²SCAN in VASP 6.6.1 (a patched build), on 18 atoms that are 18.0 Å thick, in a cell of 4.01 × 5.67 Å, with about 12.5 Å of vacuum once they're apart. The learned potential PET-MAD ranked 2 cuts of the plane's own cell, and searched the lowest for other forms, in 34 relaxations from shakes and bursts of heat. It searched 3 doubled cells and the 2×2 one likewise, for reconstructions and stepped cuts, in 1619 more. r²SCAN then relaxed the starts that are listed, and every value and structure here is DFT's. No atom was added or removed, and a reconstruction of a longer period would be missed. Proposed forms in which a layer peels off were left out, since in a metastable crystal they begin another phase. So were clean faces on which the search's heat or hard shakes had put an atom on another element's site, or sunk one metal below another, which takes diffusion. The slab's middle, with 6 of its atoms, was held as in the crystal. The rest was relaxed on 20 k-points, and the energy is on 64 k-points, with Gaussian smearing of 0.1 eV and, where its faces differ, a dipole correction. A relaxation had that only if the slab has a gap and its two vacuum levels differ by over 1 eV. The closed cell has the same points in the plane, and its cut was opened by lengthening its third vector, with fewer points along that as it opens. All values are from plane waves to 600 eV and the PAW datasets Ga_h and As_d. Stresses were corrected for the basis's Pulay stress. Moments, parallel on each face, were tried on the atoms that lose bonds, in the rigid cut and in any low slab with a gap under 0.6 eV. A magnetic state is given if it's over 4 meV lower, so where moments are just setting in, a traction can be too high by a few per cent of the peak. PBEsol and r²SCAN+rVV10 repeated the key energies, and the traction at r²SCAN's peak, as single points on its structures, strained to their own lattices, but for r²SCAN+rVV10, which is on r²SCAN's. HSE06 repeated the relaxed work on the unstrained structures and 12 k-points, with r²SCAN's change to the finer mesh added. The other functionals had the starting moments of r²SCAN's magnetic states, and tried no others. Bader's charges are from critic2. Neighbours are listed out to 3.00 Å, or to 1.22 times the nearest one's distance if that is more, and gaps are those on the k-mesh. There is no spin–orbit coupling, zero-point motion or temperature.", "known_errors": "On the cases calculated so far, the main method missed its check against published measurements, most of them taken from abstracts or at second hand: Griffith's toughness was off by 31% (0.18 MPa√m) at the median of 37 measured planes of brittle crystals, and too low in 25, and the order was right in 92% of the pairs whose measurements differ by over 30%. The plane of lowest toughness was one that is seen to cleave most readily in 36 of 47 crystals. In a sample of planes, a finer k-mesh or a thicker slab moved the work by under 1%, but by 3% where a face reconstructs deeply. Single points in a second code, our DFT code, on the same structures gave most works within 2%, and all within about 4%. With dispersion a slab still attracts its images: twice the vacuum raised such functionals' works by up to 0.013 J/m², which is 3% of a layered crystal's. A harder search of the wider cells was then added wherever a wider form competes, except in metallic elements, but such a plane may have a still lower one. The traction is that of the cut of the lowest rigid work, and on the learned potential another cut's peak is over 10% lower in 4% of planes.", "rigid_work_of_separation_J_per_m2": {"r2SCAN": 2.5, "PBEsol": 2.4, "r2SCAN+rVV10": 2.77}, "relaxed_work_of_separation_J_per_m2": {"r2SCAN": 1.431, "PBEsol": 1.388, "r2SCAN+rVV10": 1.709, "HSE06": 1.341}, "agreement_on_the_lowest_work": "The methods span 0.368 J/m², or 25% of their mean size.", "peak_traction_GPa": {"r2SCAN": 16.5, "PBEsol": 15.9, "r2SCAN+rVV10": 17.3}, "agreement_on_the_traction": "The methods span 1.4 GPa, or 8% of their mean size.", "opening_at_the_peak_r2SCAN_ang": 0.6, "Griffith_toughness_r2SCAN_MPa_sqrt_m": [0.405, 0.434], "stiffness_along_the_normal_r2SCAN_GPa": 143, "cut": {"bonds_broken_in_the_cell": "2 Ga–As of 2.46 Å", "outermost_atoms": "1 Ga + 1 As on both faces", "gap_between_its_atomic_planes_ang": 2.0, "bonds_broken_per_nm2": 8.8, "rigid_work_per_broken_bond_r2SCAN_eV": 1.77}, "perfect_crystal_r2SCAN": {"space_group": "F-43m (216)", "conventional_cell_to_which_the_indices_refer": {"a_ang": 5.67}, "gap_eV": 0.91, "atoms": [{"element": "Ga", "neighbours_ang": "4 As at 2.455", "bader_charge_e": 0.75}, {"element": "As", "neighbours_ang": "4 Ga at 2.455", "bader_charge_e": -0.75}]}, "rigid_opening_r2SCAN": {"columns": ["opening_ang", "energy_J_per_m2", "traction_GPa", "gap_eV"], "rows": ["0 | 0.0 | 0.01 | 0.91", "0.15 | 0.064 | 8.2 | 0.83", "0.3 | 0.228 | 13.2 | 0.76", "0.45 | 0.447 | 15.6 | 0.69", "0.6 | 0.69 | 16.5 | 0.64", "0.67 | 0.806 | 16.5 | 0.61", "0.8 | 1.017 | 16.3 | 0.55", "1.05 | 1.391 | 13.8 | 0.45", "1.4 | 1.806 | 9.77 | 0.36", "1.9 | 2.165 | 5.02 | 0.31", "2.6 | 2.38 | 1.82 | 0.34", "3.6 | 2.466 | 0.37 | 0.32", "apart | 2.496 | – | 0.33"]}, "starts_on_the_coarser_mesh_r2SCAN": [{"start": "the rigid cut", "work_J_per_m2": 1.43, "ended": "as the one given"}, {"start": "a shake of the best", "work_J_per_m2": 1.43}], "relaxed_slab_r2SCAN": {"slab_gap_eV": 1.16, "ionisation_energy_of_the_highest_filled_level_which_may_be_a_surface_state_eV": 5.15, "outermost_atoms_of_either_face": [{"element": "As", "depth_ang": 0.0, "moved_outwards_ang": 0.23, "moved_sideways_ang": 0.17, "neighbours_ang": "2 Ga at 2.425, 1 Ga at 2.475", "bader_charge_e": -0.62}, {"element": "Ga", "depth_ang": 0.68, "moved_outwards_ang": -0.45, "moved_sideways_ang": 0.4, "neighbours_ang": "3 As at 2.423", "bader_charge_e": 0.66}, {"element": "Ga", "depth_ang": 2.15, "moved_outwards_ang": 0.08, "moved_sideways_ang": 0.03, "neighbours_ang": "2 As at 2.463, 2 As at 2.478", "bader_charge_e": 0.72}, {"element": "As", "depth_ang": 2.25, "moved_outwards_ang": -0.02, "moved_sideways_ang": 0.02, "neighbours_ang": "1 Ga at 2.419, 2 Ga at 2.463, 1 Ga at 2.474", "bader_charge_e": -0.75}], "structure": {"cell_ang": [[4.009, 0.0, 0.0], [0.0, 5.67, 0.0], [0.0, 0.0, 28.5]], "atoms_ang": ["Ga 2.005 3.237 6.697", "As 0.000 -1.248 6.020", "Ga 4.009 5.644 8.173", "As 2.005 1.402 8.274", "Ga 6.014 8.521 10.280", "As 4.009 4.273 10.240", "Ga 8.019 11.340 12.264", "As 6.014 7.088 12.264", "Ga 10.023 14.175 14.269", "As 8.019 9.922 14.269", "Ga 12.028 17.010 16.273", "As 10.023 12.758 16.273", "Ga 14.033 19.861 18.258", "As 12.028 15.613 18.298", "Ga 16.037 22.654 20.364", "As 14.033 18.412 20.263", "Ga 18.042 25.917 21.840", "As 16.037 21.432 22.517"]}}, "run_times": ["r²SCAN relaxation of the crystal, in VASP (2 atoms): 220 s on 16 vCPUs (AMD EPYC).", "a search of cuts and their faces on the learned potential PET-MAD (18 atoms): 116 s on 16 vCPUs (AMD EPYC).", "r²SCAN relaxation of a slab, in VASP (18 atoms): 2,076 s on 16 vCPUs (AMD EPYC).", "r²SCAN relaxation of a slab, from a shake, in VASP (18 atoms): 1,610 s on 16 vCPUs (AMD EPYC).", "r²SCAN single point of the closed cell, in VASP, 2 runs (18 atoms): 191 to 604 s each on 16 vCPUs (AMD EPYC).", "r²SCAN single point of a slab, in VASP, 3 runs (18 atoms): 382 to 2,413 s each on 16 vCPUs (AMD EPYC).", "r²SCAN single point of a partly opened cut, in VASP, 11 runs (18 atoms): 642 to 1,411 s each on 16 vCPUs (AMD EPYC).", "PBEsol relaxation of the crystal, in VASP (2 atoms): 32 s on 16 vCPUs (AMD EPYC).", "PBEsol single point of the closed cell, in VASP (18 atoms): 222 s on 16 vCPUs (AMD EPYC).", "PBEsol single point of a slab, in VASP, 2 runs (18 atoms): 426 to 465 s each on 16 vCPUs (AMD EPYC).", "PBEsol single point of a partly opened cut, in VASP (18 atoms): 326 s on 16 vCPUs (AMD EPYC).", "r²SCAN+rVV10 single point of the closed cell, in VASP (18 atoms): 794 s on 16 vCPUs (AMD EPYC).", "r²SCAN+rVV10 single point of a slab, in VASP, 2 runs (18 atoms): 1,295 to 1,870 s each on 16 vCPUs (AMD EPYC, Intel Xeon).", "r²SCAN+rVV10 single point of a partly opened cut, in VASP (18 atoms): 1,175 s on 16 vCPUs (AMD EPYC).", "HSE06 single point of the closed cell, in VASP (18 atoms): 2,089 s on 32 vCPUs (AMD EPYC).", "HSE06 single point of a slab, in VASP (18 atoms): 4,749 s on 32 vCPUs (AMD EPYC).", "a search of faces in a wider cell on the learned potential PET-MAD, 4 runs (36 to 72 atoms): 801 to 3,856 s each on 16 vCPUs (AMD EPYC).", "r²SCAN phonons and stiffness of the unstrained crystal, in VASP (32 atoms): 3,883 s on 32 vCPUs (AMD EPYC)."]}